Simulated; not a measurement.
{"material": "P-42₁c Pd₄Se(001) on I23 Bi₁₂GeO₂₀(100)", "family": "metals on semiconductors and insulators", "design": {"substrate": "Bi12GeO20", "film": "Pd4Se", "fit": 1}, "method": "One abrupt interface between two stoichiometric slabs in vacuum, at 0 K, with the film strained to the substrate. Indices are on the axes of each space group's standard setting. Each crystal was relaxed beforehand in r²SCAN+rVV10 in VASP. The learned potential PET-MAD ranked its faces and endings, and with D3 chose the arrangement, and but for magnetic metals and some other magnets set the film's thinning and inner displacements and each slab's far face, which DFT holds as they are. r²SCAN+rVV10 in our DFT code (PAW, 480 eV, dipole correction) relaxed up to 6 Å on each side of the interface, and the same atoms of each slab alone, for up to three pairs of endings. The values are those of the pair with the highest work of separation less the cost of its two cuts, which is the potential's less what the bare slabs gain in DFT. Band edges are those of the unstrained bulk crystals in HSE06, plus any spin–orbit shift, lined up by the atoms' potentials in each slab's middle, and followed to the interface along any field there. The spin–orbit shifts of Bi₁₂GeO₂₀ are HSE06's own, on that build. They're how far the whole zone's edges move, against the mean potential, when the coupling is turned on.", "check_against_measurements": {"summary": "The barriers were compared with published measurements on 249 pairs, whatever face was measured and with a pair's two barriers related by its measured gap, and were 0.45 eV off for electrons and 0.53 for holes (root mean square), with the largest misses on wide gaps. Their differences between two substrates under one metal beat predicting none, though for electrons only narrowly without the gaps of over 5 eV, but those between two metals on one substrate didn't: they were 0.44 eV off against 0.38, though 70% of those measured at 0.2 eV or more had the right sign. The works were compared with those of 62 pairs, mostly from liquid drops on ceramics or glass and then raised by 28% (the median by which the solid metals' calculated surface energies exceed their liquids' measured surface tensions), and were 0.76 J/m² too high on average, most of all on nitrides, SiC and diamond, and their differences were worse than predicting none (1.04 against 0.54 J/m²). The dipole is unchecked. Where two metals' barriers were calculated to differ by 0.65 eV or more, the measured difference was typically a third of that, so a ranking of metals is the calculation's, and may not hold in real contacts. The 25 electron barriers that were calculated at 0.6 eV or less, with 1.5 eV or more for holes, were 0.5 eV too low on average. About a fifth of the library was added after this comparison: most of its magnets, ordered alloys and semimetals, every crystal of over 24 atoms, and those with Pr, Nd or a noble gas. Eleven electron barriers with those metals, seven of them Cr's, were then 0.77 eV off, or 0.43 without Cr on BN, which was 2.2 eV too low. Three more were stopped unfinished.", "properties": {"electron barrier": {"bar": "missed, with an error in a change of substrate of 0.63 eV, against a bar of 0.40 and 1.31 for predicting no change", "least_change_taken_as_resolved": "0.65 eV"}, "hole barrier": {"bar": "missed, with an error in a change of substrate of 0.80 eV, against a bar of 0.40 and 1.71 for predicting no change", "least_change_taken_as_resolved": "0.8 eV"}}, "failed": {"a barrier's change between two metals on one substrate": "an error of 0.44 eV, against a bar of 0.40 and 0.38 for predicting no change", "work of separation": "an error in a change of 1.04 J/m², against a bar of 0.45 and 0.54 for predicting no change"}}, "known_limit": "Against measurements of liquid metals on crystals with a gap, this method's works of separation did worse than predicting no change. They are those of ideal, clean faces, and can be many times the measured ones, above all on diamond, SiC and nitrides.", "warnings": ["Only those faces of Bi₁₂GeO₂₀ that have small cells were tried, so it may have one of lower energy.", "Nothing tests how far the two crystals would react in time, or whether this interface could be grown. Other faces, endings or oxygen contents can give very different values."], "caution": "Some of these results are doubtful; see the notes after them.", "substrate": {"formula": "Bi12GeO20", "space_group": "I23", "lattice_lengths_A": [10.113, 10.113, 10.113], "face": "(100)", "cells_in_the_ending": 1, "outer_planes_before_relaxing": "O₂, Bi₂GeO₄ at 1.0 Å, Bi₂ at 1.2 Å, O₂ at 2.0 Å", "on_the_relaxed_bare_face": "each element's outermost atom lies at a depth of 0.0 Å for O, 0.8 Å for Bi and 0.8 Å for Ge", "hse06_gap_eV": 3.22, "r2scan_rvv10_gap_without_spin_orbit_coupling_eV": 2.82, "spin_orbit_coupling_included": true, "bare_ionisation_energy_eV": 6.68, "bare_electron_affinity_eV": 3.46}, "film": {"formula": "Pd4Se", "space_group": "P-42_1c", "lattice_lengths_A": [5.255, 5.255, 5.677], "face": "(001)", "cells_in_the_ending": 1, "outer_planes_before_relaxing": "Pd₂, Pd₂ at 1.1 Å, Se at 2.0 Å, Pd₂ at 2.8 Å", "on_the_relaxed_bare_face": "each element's outermost atom lies at a depth of 0.0 Å for Pd and 1.8 Å for Se", "note": "The lattice lengths are the unstrained crystal's, and the bare levels the strained film's.", "bare_work_function_eV": 4.75}, "fit": "4 cells of Pd₄Se(001) on 1 of Bi₁₂GeO₂₀(100), in 102.3 Å² and 232 atoms; the film is strained by −3.8% and −3.8% in the plane and +6.3% along its normal", "values": {"electron_barrier_eV": null, "hole_barrier_eV": null, "work_of_separation_J_per_m2": null, "shortest_distance_across_A": null, "interface_dipole_eV": null}, "standard_errors": {"electron_barrier_eV": null, "hole_barrier_eV": null, "interface_dipole_eV": null, "shortest_distance_across_A": null}, "definitions": {"electron_barrier_eV": "The substrate's conduction edge less the Fermi level.", "hole_barrier_eV": "The Fermi level less the substrate's valence edge.", "work_of_separation_J_per_m2": "The energy to part the interface into two relaxed slabs, with the film still strained.", "shortest_distance_across_A": "The shortest distance between an atom of the substrate and one of the film.", "interface_dipole_eV": "How far joining raises the film's levels against the substrate's, from where a common vacuum level puts them.", "standard_errors": "Rough allowances for tied endings, a field in a slab, charge in r²SCAN's bands or a semimetal's gap on the k-mesh. They aren't statistical, and leave out the method's own error."}, "search": ["Bi₁₂GeO₂₀ ends, before relaxing and in one cell of its face, in O₂, Bi₂GeO₄ at 1.0 Å, Bi₂ at 1.2 Å, O₂ at 2.0 Å", "Pd₄Se ends, before relaxing and in one cell of its face, in Pd₂, Pd₂ at 1.1 Å, Se at 2.0 Å, Pd₂ at 2.8 Å"], "other_endings": null, "bonding": null, "structure": {"cell_A": [[10.113, 0.0, 0.0], [0.0, 10.113, 0.0], [0.0, 0.0, 48.0]], "symbols": "O O Bi Bi Bi Bi O O O O O O O O Bi Bi Bi Bi O O O O Bi Bi O O Ge O O Bi Bi O O O O Bi Bi Bi Bi O O O O O O O O Bi Bi Bi Bi O O O O Bi Bi O O Ge O O Bi Bi O O O O Bi Bi Bi Bi O O O O O O O O Bi Bi Bi Bi O O O O Bi Bi O O Ge O O Bi Bi O O O O Bi Bi Bi Bi O O O O O O O O Bi Bi Bi Bi O O O O Bi Bi O O Ge O O Bi Bi O O Se Pd Pd Pd Pd Se Pd Pd Pd Pd Se Pd Pd Pd Pd Se Pd Pd Pd Pd Se Pd Pd Pd Pd Se Pd Pd Pd Pd Se Pd Pd Pd Pd Se Pd Pd Pd Pd Se Pd Pd Pd Pd Se Pd Pd Pd Pd Se Pd Pd Pd Pd Se Pd Pd Pd Pd Se Pd Pd Pd Pd Se Pd Pd Pd Pd Se Pd Pd Pd Pd Se Pd Pd Pd Pd Se Pd Pd Pd Pd Se Pd Pd Pd Pd Se Pd Pd Pd Pd Se Pd Pd Pd Pd", "substrate_atoms": 132, "positions_from_the_learned_potential_A": [[3.46, 5.05, 6.61], [6.66, 5.07, 6.61], [3.26, 9.84, 7.11], [6.85, 0.26, 7.11], [5.0, 3.39, 7.06], [5.12, 6.71, 7.06], [2.2, 8.01, 7.43], [7.9, 2.1, 7.43], [9.89, 6.39, 7.56], [0.22, 3.73, 7.57], [4.97, 8.84, 7.76], [5.14, 1.27, 7.76], [6.97, 7.02, 8.32], [3.15, 3.09, 8.31], [9.82, 1.91, 8.38], [0.29, 8.21, 8.38], [8.16, 5.16, 8.12], [1.96, 4.95, 8.11], [7.63, 9.94, 8.98], [2.48, 0.17, 8.98], [4.24, 6.19, 9.07], [5.87, 3.92, 9.08], [3.27, 1.91, 10.11], [6.84, 8.2, 10.11], [1.32, 7.56, 10.15], [8.79, 2.55, 10.15], [5.06, 5.06, 10.17], [8.78, 7.54, 10.4], [1.33, 2.57, 10.4], [6.85, 1.76, 10.41], [3.26, 8.35, 10.41], [3.98, 4.14, 11.2], [6.13, 5.97, 11.21], [7.65, 0.16, 11.64], [2.47, 9.96, 11.64], [8.29, 4.9, 12.02], [1.82, 5.21, 12.02], [9.96, 8.34, 12.08], [0.15, 1.77, 12.08], [7.04, 3.08, 12.23], [3.08, 7.04, 12.23], [4.93, 1.35, 12.75], [5.18, 8.76, 12.75], [9.99, 3.71, 12.81], [0.12, 6.4, 12.81], [1.98, 1.98, 13.33], [8.13, 8.13, 13.33], [4.9, 6.83, 13.48], [5.21, 3.29, 13.48], [3.23, 0.15, 13.54], [6.88, 9.96, 13.54], [2.56, 4.93, 13.96], [7.56, 5.18, 13.96], [9.09, 1.02, 14.28], [1.02, 9.09, 14.28], [8.34, 6.88, 15.15], [1.77, 3.23, 15.15], [6.4, 2.5, 15.18], [3.71, 7.61, 15.18], [0.0, 0.0, 15.31], [3.71, 2.5, 15.43], [6.4, 7.61, 15.43], [1.77, 6.88, 15.46], [8.34, 3.23, 15.46], [9.09, 9.09, 16.33], [1.02, 1.02, 16.33], [2.56, 5.18, 16.66], [7.56, 4.93, 16.66], [3.23, 9.96, 17.08], [6.88, 0.15, 17.08], [4.9, 3.29, 17.13], [5.21, 6.83, 17.13], [1.98, 8.13, 17.29], [8.13, 1.98, 17.29], [9.99, 6.4, 17.81], [0.12, 3.71, 17.81], [4.93, 8.76, 17.86], [5.18, 1.35, 17.86], [7.04, 7.04, 18.38], [3.08, 3.08, 18.38], [9.96, 1.77, 18.54], [0.15, 8.34, 18.54], [8.29, 5.21, 18.59], [1.82, 4.9, 18.59], [7.61, 9.99, 19.01], [2.5, 0.12, 19.01], [4.03, 6.08, 19.34], [6.08, 4.03, 19.34], [3.29, 1.82, 20.21], [6.83, 8.29, 20.21], [1.35, 7.56, 20.24], [8.76, 2.56, 20.24], [5.06, 5.06, 20.36], [8.76, 7.56, 20.49], [1.35, 2.56, 20.49], [6.83, 1.82, 20.52], [3.29, 8.29, 20.52], [4.02, 4.04, 21.37], [6.1, 6.05, 21.39], [7.57, 0.15, 21.76], [2.52, 10.0, 21.72], [8.2, 5.03, 22.08], [1.85, 5.27, 22.24], [9.96, 8.35, 22.22], [0.15, 1.75, 22.14], [6.97, 3.21, 22.2], [3.07, 7.03, 22.35], [4.93, 1.35, 22.77], [5.1, 8.78, 22.94], [9.73, 3.61, 23.02], [0.12, 6.41, 22.94], [1.97, 2.04, 23.41], [8.12, 8.12, 23.44], [4.82, 6.88, 23.83], [5.17, 3.31, 23.48], [3.27, 0.16, 23.68], [6.82, 9.96, 23.72], [2.53, 4.99, 24.22], [7.6, 5.18, 24.12], [9.16, 1.16, 24.29], [0.93, 9.02, 24.29], [8.2, 7.04, 25.38], [2.03, 3.1, 25.32], [6.68, 2.41, 24.89], [3.57, 7.77, 25.35], [10.11, 0.03, 25.25], [3.96, 2.34, 25.33], [6.26, 7.79, 25.42], [1.74, 6.87, 25.8], [8.57, 3.3, 25.05], [8.89, 9.22, 26.13], [1.12, 1.01, 26.19], [8.7, 3.87, 41.39], [7.53, 2.02, 40.38], [9.87, 5.73, 40.38], [10.04, 3.19, 39.41], [7.37, 4.56, 39.41], [1.12, 1.35, 38.39], [9.35, 5.18, 37.47], [8.05, 2.58, 37.47], [6.83, 5.09, 36.33], [0.46, 2.67, 36.34], [8.7, 3.88, 35.41], [7.49, 2.01, 34.47], [9.91, 5.74, 34.47], [10.03, 3.22, 33.32], [7.38, 4.54, 33.32], [1.17, 1.35, 32.38], [9.34, 5.28, 31.54], [7.99, 2.6, 31.47], [6.83, 5.19, 30.26], [0.42, 2.82, 30.5], [8.77, 4.05, 29.41], [7.46, 2.25, 28.56], [10.0, 5.85, 28.43], [10.1, 3.19, 27.5], [7.48, 4.73, 27.36], [8.7, 8.93, 41.39], [7.53, 7.07, 40.38], [9.87, 0.67, 40.38], [10.04, 8.24, 39.41], [7.37, 9.62, 39.41], [1.12, 6.4, 38.39], [9.35, 0.12, 37.47], [8.05, 7.63, 37.47], [6.83, 0.03, 36.33], [0.46, 7.73, 36.34], [8.7, 8.94, 35.41], [7.49, 7.07, 34.47], [9.91, 0.69, 34.47], [10.03, 8.28, 33.32], [7.38, 9.6, 33.32], [1.19, 6.42, 32.37], [9.36, 0.18, 31.52], [7.97, 7.66, 31.48], [6.81, 0.11, 30.32], [0.44, 7.73, 30.39], [8.67, 8.98, 29.47], [7.47, 7.2, 28.39], [9.88, 0.81, 28.73], [0.2, 8.36, 27.66], [7.31, 9.91, 27.58], [3.64, 3.87, 41.39], [2.47, 2.02, 40.38], [4.82, 5.73, 40.38], [4.98, 3.19, 39.41], [2.31, 4.56, 39.41], [6.18, 1.35, 38.39], [4.29, 5.18, 37.47], [2.99, 2.58, 37.47], [1.77, 5.09, 36.33], [5.51, 2.67, 36.34], [3.64, 3.88, 35.41], [2.43, 2.01, 34.47], [4.85, 5.74, 34.47], [4.97, 3.22, 33.32], [2.32, 4.54, 33.32], [6.15, 1.34, 32.4], [4.3, 5.19, 31.41], [2.98, 2.62, 31.48], [1.86, 5.11, 30.35], [5.42, 2.81, 30.44], [4.35, 3.57, 28.43], [2.39, 2.21, 28.79], [4.99, 5.83, 28.21], [5.62, 2.9, 26.61], [2.28, 4.72, 27.66], [3.64, 8.93, 41.39], [2.47, 7.07, 40.38], [4.82, 0.67, 40.38], [4.98, 8.24, 39.41], [2.31, 9.62, 39.41], [6.18, 6.4, 38.39], [4.29, 0.12, 37.47], [2.99, 7.63, 37.47], [1.77, 0.03, 36.33], [5.51, 7.73, 36.34], [3.64, 8.94, 35.41], [2.43, 7.07, 34.47], [4.85, 0.69, 34.47], [4.97, 8.28, 33.32], [2.32, 9.6, 33.32], [6.12, 6.38, 32.37], [4.3, 0.14, 31.42], [3.01, 7.65, 31.44], [1.83, 10.1, 30.35], [5.46, 7.72, 30.26], [3.86, 9.1, 29.07], [2.5, 7.18, 28.57], [4.96, 0.95, 28.39], [5.11, 8.33, 27.15], [2.36, 9.98, 27.48]], "relaxed_positions_A": [[3.46, 5.05, 6.61], [6.66, 5.07, 6.61], [3.26, 9.84, 7.11], [6.85, 0.26, 7.11], [5.0, 3.39, 7.06], [5.12, 6.71, 7.06], [2.2, 8.01, 7.43], [7.9, 2.1, 7.43], [9.89, 6.39, 7.56], [0.22, 3.73, 7.57], [4.97, 8.84, 7.76], [5.14, 1.27, 7.76], [6.97, 7.02, 8.32], [3.15, 3.09, 8.31], [9.82, 1.91, 8.38], [0.29, 8.21, 8.38], [8.16, 5.16, 8.12], [1.96, 4.95, 8.11], [7.63, 9.94, 8.98], [2.48, 0.17, 8.98], [4.24, 6.19, 9.07], [5.87, 3.92, 9.08], [3.27, 1.91, 10.11], [6.84, 8.2, 10.11], [1.32, 7.56, 10.15], [8.79, 2.55, 10.15], [5.06, 5.06, 10.17], [8.78, 7.54, 10.4], [1.33, 2.57, 10.4], [6.85, 1.76, 10.41], [3.26, 8.35, 10.41], [3.98, 4.14, 11.2], [6.13, 5.97, 11.21], [7.65, 0.16, 11.64], [2.47, 9.96, 11.64], [8.29, 4.9, 12.02], [1.82, 5.21, 12.02], [9.96, 8.34, 12.08], [0.15, 1.77, 12.08], [7.04, 3.08, 12.23], [3.08, 7.04, 12.23], [4.93, 1.35, 12.75], [5.18, 8.76, 12.75], [9.99, 3.71, 12.81], [0.12, 6.4, 12.81], [1.98, 1.98, 13.33], [8.13, 8.13, 13.33], [4.9, 6.83, 13.48], [5.21, 3.29, 13.48], [3.23, 0.15, 13.54], [6.88, 9.96, 13.54], [2.56, 4.93, 13.96], [7.56, 5.18, 13.96], [9.09, 1.02, 14.28], [1.02, 9.09, 14.28], [8.34, 6.88, 15.15], [1.77, 3.23, 15.15], [6.4, 2.5, 15.18], [3.71, 7.61, 15.18], [0.0, 0.0, 15.31], [3.71, 2.5, 15.43], [6.4, 7.61, 15.43], [1.77, 6.88, 15.46], [8.34, 3.23, 15.46], [9.09, 9.09, 16.33], [1.02, 1.02, 16.33], [2.56, 5.18, 16.66], [7.56, 4.93, 16.66], [3.23, 9.96, 17.08], [6.88, 0.15, 17.08], [4.9, 3.29, 17.13], [5.21, 6.83, 17.13], [1.98, 8.13, 17.29], [8.13, 1.98, 17.29], [9.99, 6.4, 17.81], [0.12, 3.71, 17.81], [4.93, 8.76, 17.86], [5.18, 1.35, 17.86], [7.04, 7.04, 18.38], [3.08, 3.08, 18.38], [9.96, 1.77, 18.54], [0.15, 8.34, 18.54], [8.29, 5.21, 18.59], [1.82, 4.9, 18.59], [7.61, 9.99, 19.01], [2.5, 0.12, 19.01], [4.03, 6.08, 19.34], [6.08, 4.03, 19.34], [3.29, 1.82, 20.21], [6.83, 8.29, 20.21], [1.35, 7.56, 20.24], [8.76, 2.56, 20.24], [5.06, 5.06, 20.36], [8.76, 7.56, 20.49], [1.35, 2.56, 20.49], [6.83, 1.82, 20.52], [3.29, 8.29, 20.52], [4.02, 4.03, 21.37], [6.1, 6.05, 21.4], [7.57, 0.15, 21.75], [2.52, 10.0, 21.72], [8.2, 5.03, 22.06], [1.82, 5.27, 22.27], [9.97, 8.36, 22.19], [0.15, 1.77, 22.14], [6.98, 3.2, 22.22], [3.06, 7.03, 22.35], [4.93, 1.35, 22.78], [5.09, 8.77, 22.94], [9.76, 3.64, 23.01], [0.11, 6.43, 22.94], [1.97, 2.05, 23.42], [8.12, 8.13, 23.42], [4.8, 6.88, 23.83], [5.16, 3.31, 23.47], [3.25, 0.14, 23.68], [6.79, 9.97, 23.7], [2.5, 4.98, 24.25], [7.59, 5.19, 24.09], [9.15, 1.21, 24.29], [0.94, 9.12, 24.2], [8.2, 7.06, 25.32], [2.02, 3.08, 25.35], [6.66, 2.41, 24.91], [3.54, 7.77, 25.34], [10.11, 0.06, 25.22], [3.97, 2.38, 25.35], [6.26, 7.79, 25.41], [1.76, 6.83, 25.91], [8.54, 3.31, 25.06], [8.89, 9.21, 26.06], [1.14, 0.98, 26.19], [8.73, 3.94, 41.44], [7.56, 2.08, 40.43], [9.91, 5.8, 40.43], [10.07, 3.26, 39.46], [7.4, 4.63, 39.46], [1.15, 1.41, 38.43], [9.38, 5.25, 37.52], [8.08, 2.64, 37.52], [6.86, 5.15, 36.38], [0.49, 2.74, 36.38], [8.73, 3.95, 35.45], [7.52, 2.08, 34.52], [9.94, 5.81, 34.52], [10.06, 3.29, 33.37], [7.41, 4.61, 33.37], [1.2, 1.43, 32.4], [9.39, 5.29, 31.57], [8.03, 2.66, 31.53], [6.86, 5.23, 30.34], [0.44, 2.83, 30.48], [8.74, 4.03, 29.42], [7.48, 2.21, 28.55], [9.98, 5.85, 28.56], [10.02, 3.25, 27.43], [7.4, 4.74, 27.38], [8.73, 9.0, 41.44], [7.56, 7.14, 40.43], [9.91, 0.74, 40.43], [10.07, 8.31, 39.46], [7.4, 9.68, 39.46], [1.15, 6.47, 38.43], [9.38, 0.19, 37.52], [8.08, 7.7, 37.52], [6.86, 0.1, 36.38], [0.49, 7.79, 36.38], [8.73, 9.0, 35.45], [7.52, 7.14, 34.52], [9.94, 0.75, 34.52], [10.06, 8.34, 33.37], [7.41, 9.66, 33.37], [1.22, 6.48, 32.4], [9.39, 0.23, 31.56], [8.05, 7.7, 31.56], [6.84, 0.15, 30.35], [0.49, 7.8, 30.41], [8.7, 9.03, 29.5], [7.49, 7.21, 28.45], [9.94, 0.84, 28.68], [0.15, 8.33, 27.64], [7.35, 9.87, 27.57], [3.68, 3.94, 41.44], [2.5, 2.08, 40.43], [4.85, 5.8, 40.43], [5.01, 3.26, 39.46], [2.34, 4.63, 39.46], [6.21, 1.41, 38.43], [4.33, 5.25, 37.52], [3.02, 2.64, 37.52], [1.81, 5.15, 36.38], [5.55, 2.74, 36.38], [3.68, 3.95, 35.45], [2.47, 2.08, 34.52], [4.89, 5.81, 34.52], [5.01, 3.29, 33.37], [2.36, 4.61, 33.37], [6.17, 1.41, 32.42], [4.32, 5.22, 31.44], [3.04, 2.68, 31.5], [1.89, 5.13, 30.38], [5.49, 2.83, 30.4], [4.32, 3.57, 28.43], [2.4, 2.18, 28.79], [4.94, 5.84, 28.47], [5.61, 2.83, 26.64], [2.23, 4.68, 27.66], [3.68, 9.0, 41.44], [2.5, 7.14, 40.43], [4.85, 0.74, 40.43], [5.01, 8.31, 39.46], [2.34, 9.68, 39.46], [6.21, 6.47, 38.43], [4.33, 0.19, 37.52], [3.02, 7.7, 37.52], [1.81, 0.1, 36.38], [5.55, 7.79, 36.38], [3.68, 9.0, 35.45], [2.47, 7.14, 34.52], [4.89, 0.75, 34.52], [5.01, 8.34, 33.37], [2.36, 9.66, 33.37], [6.15, 6.45, 32.42], [4.32, 0.18, 31.46], [3.07, 7.71, 31.46], [1.84, 10.16, 30.38], [5.55, 7.8, 30.34], [3.87, 9.03, 29.1], [2.47, 7.15, 28.58], [4.97, 0.9, 28.44], [5.16, 8.24, 27.2], [2.36, 9.93, 27.51]], "largest_force_eV_per_A": 0.024}, "notes_on_the_results": {"warnings": ["The joined cell has rearranged, moving an atom of Se in Pd₄Se by 1.2 Å, and another search could end elsewhere.", "The comparison with measurements had no search of the whole zone, and took every spin–orbit shift from r²SCAN, so it doesn't test how the edges of Bi₁₂GeO₂₀ are found here.", "Another pair of endings ties with the first, in this ranking or in the potential's alone, so its values could have come first."], "why_null": "Values of electron_barrier_eV, hole_barrier_eV, work_of_separation_J_per_m2, shortest_distance_across_A, interface_dipole_eV, other_endings and bonding that aren't known to be sound are left out."}, "run_times": ["structure search with the learned potential PET-MAD and D3 (232 atoms): 1,138 s on 16 vCPUs (Intel Xeon).", "r²SCAN+rVV10 potentials and edges of a bulk crystal in our DFT code (33 atoms): 10 s on 16 vCPUs (AMD EPYC).", "HSE06 band edges of a bulk crystal in our DFT code (33 atoms): 19 s on 60 vCPUs (AMD EPYC).", "r²SCAN+rVV10 relaxation of a slab in our DFT code, 7 runs (100 to 232 atoms): 128 to 2,017 s each on 16 vCPUs (AMD EPYC, Intel Xeon).", "r²SCAN+rVV10 single point of a slab in our DFT code, 3 runs (232 atoms): 658 to 1,109 s each on 60 vCPUs (Intel Xeon).", "r²SCAN+rVV10 single point of a slab in our DFT code, 4 runs (100 to 132 atoms): 182 to 280 s each on 16 vCPUs (AMD EPYC, Intel Xeon).", "HSE06 band edges of Bi₁₂GeO₂₀, at listed points and over the zone, in our DFT code (33 atoms): 41 s on 16 vCPUs (AMD EPYC).", "HSE06 band edges of Bi₁₂GeO₂₀ over the zone, without and with spin–orbit coupling, each started from r²SCAN, in our DFT code (33 atoms): 782 s on 16 vCPUs (Intel Xeon)."]}